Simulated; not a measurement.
{"series": "Pairs of an interstitial H with a defect on a site of Ga in β-Ga2O3, at the charge +2", "what_changes": "the partner", "about": "These values are gathered from the members' own records, and the series may have further members that aren't given here. A pair of members is compared in the methods that have both. The methods disagree on it if two put it in opposite orders, each by more than any stated margin, and it's otherwise too close to tell if one is within that margin. Signs are counted likewise. A percentage is null where the mean size is within the margin. Agreement between methods doesn't show that they're right.", "quantities": [{"quantity": "the relaxation volume with the Fermi level tied to the conduction band's edge, in Å³", "methods_and_checks": ["Plane-wave PAW DFT, from supercells' stresses, with each method on its own lattice. Against measurements, and as a share of their mean size, HSE06 missed the volumes of 12 dopants in Si, Ge, GaAs and diamond by 20% on average, the pressure shifts of 16 levels in Si, Ge, GaAs and InP by 19%, and the traceless dipoles of 6 defects in Si and diamond by 26%, with every clear sign right. Most of those levels' shifts are largely the band's own. No other host was checked, and so no oxide or nitride."], "members": [{"member": "Fe on a site of Ga", "note": "In the search this pair lay above its separated parts at every Fermi level, so it isn't bound, and would last only while they can't move.", "HSE06": 17.4, "DD-r²SCAN": 16.9, "r²SCAN": 16.7}, {"member": "Ge on a site of Ga", "note": "In the search this pair lay above its separated parts at every Fermi level, so it isn't bound, and would last only while they can't move.", "HSE06": 16.8, "DD-r²SCAN": 16.2, "r²SCAN": 16.3}, {"member": "Hf on a site of Ga", "note": "In the search this pair lay above its separated parts at every Fermi level, so it isn't bound, and would last only while they can't move.", "HSE06": 26.0, "DD-r²SCAN": 25.5, "r²SCAN": 25.2}, {"member": "Zr on a site of Ga", "note": "In the search this pair lay above its separated parts at every Fermi level, so it isn't bound, and would last only while they can't move.", "HSE06": 26.4, "DD-r²SCAN": 26.0, "r²SCAN": 25.9}], "agreement": {"margin": 0.7, "all methods": {"on_each_member's_sign": {"agree": 4, "disagree": 0}, "on_each_pair's_order": {"agree": 4, "disagree": 0, "too_close_to_tell": 2}}, "DD-r²SCAN against HSE06": {"on_each_member's_sign": {"agree": 4, "disagree": 0}, "on_each_pair's_order": {"agree": 4, "disagree": 0, "too_close_to_tell": 2}, "mean_difference": -0.5, "mean_absolute_difference_as_percent_of_the_mean_size": 2.3, "mean_absolute_difference_in_changes_between_members_as_percent_of_their_mean_size": 1.6}, "r²SCAN against HSE06": {"on_each_member's_sign": {"agree": 4, "disagree": 0}, "on_each_pair's_order": {"agree": 4, "disagree": 0, "too_close_to_tell": 2}, "mean_difference": -0.625, "mean_absolute_difference_as_percent_of_the_mean_size": 2.9, "mean_absolute_difference_in_changes_between_members_as_percent_of_their_mean_size": 2.9}}}]}